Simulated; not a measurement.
{"formula": "Sr2Pb(OH)8", "space_group": "P2_1/c", "property": "a calculation that gave no result", "of": {"calculation": "Bader's analysis"}, "method": {"name": "Bader's analysis, for the crystal as relaxed in r²SCAN", "program": "dft"}, "notes": ["The remaining notes are on the crystal's structure and ground state.", "The gap in r²SCAN is typically 20 to 30% too narrow, by our tests."], "structure": {"cell": {"a": 6.054, "b": 11.172, "c": 6.165, "beta": 112.5}, "sites": [["Sr", "4e", 0.2785, 0.1303, 0.6039], ["Pb", "2a", 0, 0, 0], ["O", "4e", 0.024, 0.1791, 0.8635], ["O", "4e", 0.1199, 0.5617, 0.2319], ["O", "4e", 0.3652, 0.0297, 0.2487], ["O", "4e", 0.4407, 0.7245, 0.4699], ["H", "4e", 0.1361, 0.7046, 0.7388], ["H", "4e", 0.2396, 0.6242, 0.3181], ["H", "4e", 0.3601, 0.7427, 0.0647], ["H", "4e", 0.4295, 0.0871, 0.17]], "relaxed_in": "r²SCAN", "starting_structure": "a guess, made by putting other elements into another crystal's structure, and relaxing or resizing it with learned potentials"}, "ground_state": {"method": "r²SCAN", "program": "dft", "energy_above_hull_meV_per_atom": 0, "magnetic_order": "none"}, "notes_on_the_results": {"notes": ["The DFT code has no result, since this run didn't finish."]}, "run_times": {"this_calculation": ["r²SCAN single point with Bader charges, stopped by an error, 3 runs (38 atoms, 108 k-points): 43 to 89 s each on 16 vCPUs, summing to 3.6 min."]}}